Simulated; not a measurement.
{"material": "C2/m As₂Te₃(001) on Pnma Sb₂S₃(100)", "family": "junctions of semiconductors and insulators", "design": {"substrate": "Sb2S3", "film": "As2Te3", "fit": 1}, "method": "One abrupt interface between two stoichiometric slabs in vacuum, at 0 K, with the film strained to the substrate. Each crystal was relaxed beforehand in r²SCAN+rVV10 in VASP. The learned potential PET-MAD ranked its faces and endings, and with D3 chose the arrangement, and but for a ferromagnet set the film's thinning and inner displacements and each slab's far face, which DFT holds as they are. r²SCAN+rVV10 in our DFT code (PAW, 480 eV, dipole correction) relaxed up to 6 Å on each side of the interface, and the same atoms of each slab alone, for up to three pairs of endings. The values are those of the pair with the highest work of separation less what its two cuts cost in the potential. Band edges are those of the unstrained bulk crystals in HSE06, plus any spin–orbit shift from r²SCAN in VASP, lined up by the atoms' potentials in each slab's middle, and followed to the interface along any field there.", "check_against_measurements": {"summary": "The valence offsets were compared with published measurements on 103 pairs, whatever face was measured, and the conduction offsets on 40, many of them derived from measured gaps. They were 0.91 and 0.93 eV off (root mean square). Half of the valence offsets were within 0.38 eV, but 19 missed by over 1 eV, and the worst by 3.9 eV. Sorted afterwards, those with a face that is said to be made neutral by a partly filled plane, or with a warning of a field, did no better than predicting no change, and those with a gap of over 6 eV were about 1.2 eV off. The work and the dipole are unchecked. About a fifth of the library was added after this comparison: most of its magnets, ordered alloys and semimetals, every crystal of over 24 atoms, and those with Pr, Nd or a noble gas.", "properties": {"valence offset": {"bar": "missed, with a mean error in a change of 0.92 eV, against a bar of 0.35 and 1.76 for predicting no change", "least_change_taken_as_resolved": "0.95 eV"}, "conduction offset": {"bar": "missed, with a mean error in a change of 0.70 eV, against a bar of 0.35 and 1.42 for predicting no change", "least_change_taken_as_resolved": "0.95 eV"}}}, "known_limit": "Our DFT code often warns that a k-mesh, which is shifted off Γ, lacks the crystal's symmetry. For 107 bulk crystals with that warning, the HSE06 gaps were within 0.1 eV of VASP's. Its effect on the slabs is untested.", "warnings": ["Spin–orbit coupling may close or invert As₂Te₃'s gap, which these edges don't allow for, so they may be out by a few tenths of an eV.", "Nothing tests whether the two crystals would react, or whether this interface could be grown. Other faces, endings or oxygen contents can give very different values."], "substrate": {"formula": "Sb2S3", "space_group": "Pnma", "lattice_lengths_A": [11.443, 3.839, 11.22], "face": "(100)", "cells_in_the_ending": 1, "outer_planes_before_relaxing": "S, SbS at 0.8 Å, SbS at 1.9 Å, SbS at 2.8 Å", "hse06_gap_eV": 1.78, "spin_orbit_coupling_included": true, "bare_ionisation_energy_eV": 5.78, "bare_electron_affinity_eV": 4.0}, "film": {"formula": "As2Te3", "space_group": "C2/m", "lattice_lengths_A": [14.653, 4.022, 10.022], "face": "(001)", "cells_in_the_ending": 1, "outer_planes_before_relaxing": "As, Te at 1.0 Å, Te at 1.5 Å, As at 3.0 Å", "hse06_gap_eV": 0.67, "spin_orbit_coupling_included": true, "bare_ionisation_energy_eV": 4.82, "bare_electron_affinity_eV": 4.16}, "fit": "3 cells of As₂Te₃(001) on 2 of Sb₂S₃(100), with [1-10] along [010], in 86.1 Å² and 170 atoms; the film is strained by +2.3% and −4.7% in the plane and +2.1% along its normal", "values": {"valence_offset_eV": 0.96, "conduction_offset_eV": -0.16, "work_of_separation_J_per_m2": 0.26, "shortest_distance_across_A": 3.12, "interface_dipole_eV": -0.01, "alignment": "straddling (type I), with the lower conduction edge in As₂Te₃ and the higher valence edge in As₂Te₃"}, "standard_errors": {}, "definitions": {"valence_offset_eV": "The film's valence edge less the substrate's.", "conduction_offset_eV": "The film's conduction edge less the substrate's.", "work_of_separation_J_per_m2": "The energy to part the interface into two relaxed slabs, with the film still strained.", "shortest_distance_across_A": "The shortest distance between an atom of the substrate and one of the film.", "interface_dipole_eV": "How far joining raises the film's levels against the substrate's, from where a common vacuum level puts them."}, "search": ["the learned potential PET-MAD, with D3's dispersion, relaxed 32 placings, and has a work of separation of 0.29 J/m² for this one", "Sb₂S₃ ends, before relaxing and in one cell of its face, in S, SbS at 0.8 Å, SbS at 1.9 Å, SbS at 2.8 Å", "As₂Te₃ ends, before relaxing and in one cell of its face, in As, Te at 1.0 Å, Te at 1.5 Å, As at 3.0 Å"], "other_endings": [], "bonding": "shortest distance across 3.12 Å (As–S, the film's atom first); contacts within 1.17 times their covalent radii and 0.7 Å of both atoms' shortest: none", "structure": {"cell_A": [[-7.678, 0.0, 0.0], [-3.839, -11.22, 0.0], [0.0, 0.0, 67.2]], "symbols": "S Sb S S Sb Sb S S Sb S S Sb S S Sb Sb S S Sb S S Sb S S Sb Sb S S Sb S S Sb S S Sb Sb S S Sb S S Sb S S Sb Sb S S Sb S S Sb S S Sb Sb S S Sb S S Sb S S Sb Sb S S Sb S S Sb S S Sb Sb S S Sb S As Te Te As Te Te As Te Te As As Te Te As Te Te As Te Te As As Te Te As Te Te As Te Te As As Te Te As Te Te As Te Te As As Te Te As Te Te As Te Te As As Te Te As Te Te As Te Te As As Te Te As Te Te As Te Te As As Te Te As Te Te As Te Te As As Te Te As Te Te As Te Te As", "substrate_atoms": 80, "positions_from_the_learned_potential_A": [[-6.73, -9.14, 7.05], [-4.81, -10.79, 7.74], [-4.81, -6.27, 7.79], [-6.72, -1.45, 8.87], [-6.73, -7.39, 8.98], [-4.8, -3.62, 9.73], [-4.8, -9.91, 10.01], [-6.72, -4.97, 10.76], [-6.73, -0.42, 11.1], [-4.8, -2.2, 11.78], [-6.72, -7.75, 12.78], [-4.8, -6.0, 13.43], [-4.8, -10.54, 13.7], [-6.72, -4.24, 14.55], [-6.72, -9.27, 14.8], [-4.8, -1.95, 15.45], [-4.8, -6.98, 15.7], [-6.72, -0.68, 16.55], [-6.72, -5.22, 16.82], [-4.8, -3.47, 17.47], [-6.72, -9.08, 18.5], [-4.8, -10.83, 19.15], [-4.8, -6.29, 19.43], [-6.72, -1.37, 20.28], [-6.72, -7.56, 20.52], [-4.8, -3.66, 21.18], [-4.8, -9.85, 21.42], [-6.72, -4.93, 22.27], [-6.72, -0.39, 22.54], [-4.8, -2.14, 23.19], [-6.71, -7.79, 24.21], [-4.79, -6.02, 24.83], [-4.8, -10.57, 25.24], [-6.72, -4.24, 25.88], [-6.7, -9.2, 26.27], [-4.8, -1.71, 26.93], [-4.78, -7.03, 27.1], [-6.72, -0.64, 28.18], [-6.72, -5.21, 28.13], [-4.78, -3.53, 28.83], [-10.57, -9.14, 7.05], [-8.65, -10.79, 7.74], [-8.65, -6.27, 7.79], [-2.88, -1.45, 8.87], [-2.89, -7.39, 8.98], [-8.64, -3.62, 9.73], [-8.64, -9.91, 10.01], [-2.88, -4.97, 10.76], [-2.89, -0.42, 11.1], [-0.97, -2.2, 11.78], [-2.88, -7.75, 12.78], [-8.64, -6.0, 13.43], [-8.64, -10.54, 13.7], [-2.88, -4.24, 14.55], [-10.56, -9.27, 14.8], [-0.96, -1.95, 15.45], [-8.64, -6.98, 15.7], [-2.88, -0.68, 16.55], [-2.88, -5.22, 16.82], [-8.64, -3.47, 17.47], [-10.56, -9.08, 18.5], [-8.64, -10.83, 19.15], [-8.64, -6.29, 19.43], [-2.88, -1.37, 20.28], [-2.88, -7.56, 20.52], [-8.64, -3.66, 21.18], [-8.64, -9.85, 21.42], [-2.88, -4.93, 22.27], [-2.88, -0.39, 22.54], [-0.96, -2.14, 23.19], [-2.88, -7.8, 24.2], [-8.63, -5.96, 24.84], [-8.63, -10.56, 25.24], [-2.86, -4.27, 25.96], [-10.56, -9.2, 26.25], [-0.96, -1.8, 27.01], [-8.64, -7.01, 27.1], [-2.89, -0.63, 28.18], [-2.86, -5.22, 28.22], [-8.62, -3.55, 28.93], [-8.47, -8.53, 60.15], [-3.11, -7.78, 59.24], [-6.79, -7.0, 58.71], [-10.65, -9.95, 57.27], [-5.34, -9.22, 56.12], [-9.03, -8.4, 55.5], [-3.73, -7.68, 54.35], [-6.29, -6.96, 52.87], [-3.55, -9.85, 52.39], [-5.88, -9.17, 51.36], [-9.22, -8.29, 50.03], [-3.88, -7.6, 49.01], [-7.53, -6.75, 48.53], [-3.69, -9.79, 47.04], [-6.1, -9.06, 45.93], [-9.78, -8.19, 45.28], [-4.51, -7.47, 44.16], [-7.06, -6.76, 42.68], [-4.33, -9.64, 42.2], [-6.66, -8.96, 41.16], [-10.0, -8.09, 39.84], [-4.66, -7.4, 38.81], [-9.59, -10.28, 38.33], [-4.47, -9.58, 36.84], [-6.84, -8.85, 35.71], [-2.85, -8.05, 35.1], [-5.22, -7.34, 33.95], [-7.83, -6.57, 32.57], [-5.06, -9.49, 31.92], [-7.36, -8.7, 31.0], [-5.91, -1.05, 60.15], [-0.55, -0.3, 59.24], [-8.07, -10.74, 58.71], [-8.09, -2.47, 57.27], [-2.78, -1.74, 56.12], [-6.47, -0.92, 55.5], [-1.17, -0.2, 54.35], [-7.57, -10.7, 52.87], [-0.99, -2.37, 52.39], [-3.32, -1.69, 51.36], [-6.67, -0.81, 50.03], [-1.32, -0.12, 49.01], [-8.81, -10.49, 48.53], [-1.13, -2.31, 47.04], [-3.54, -1.58, 45.93], [-7.22, -0.71, 45.28], [-5.79, -11.21, 44.16], [-8.34, -10.5, 42.68], [-1.77, -2.16, 42.2], [-4.1, -1.48, 41.16], [-7.44, -0.61, 39.84], [-5.94, -11.14, 38.81], [-7.03, -2.8, 38.33], [-1.91, -2.1, 36.84], [-4.28, -1.36, 35.69], [-0.3, -0.54, 35.09], [-6.5, -11.05, 33.88], [-9.06, -10.23, 32.4], [-2.49, -1.99, 31.98], [-4.8, -1.26, 30.98], [-7.19, -4.79, 60.15], [-1.83, -4.04, 59.24], [-5.51, -3.26, 58.71], [-9.37, -6.21, 57.27], [-4.06, -5.48, 56.12], [-7.75, -4.66, 55.5], [-2.45, -3.94, 54.35], [-5.01, -3.22, 52.87], [-2.27, -6.11, 52.39], [-4.6, -5.43, 51.36], [-7.95, -4.55, 50.03], [-2.6, -3.86, 49.01], [-6.25, -3.01, 48.53], [-2.41, -6.05, 47.04], [-4.82, -5.32, 45.93], [-8.5, -4.45, 45.28], [-3.23, -3.73, 44.16], [-5.78, -3.02, 42.68], [-3.05, -5.9, 42.2], [-5.38, -5.22, 41.16], [-8.72, -4.35, 39.84], [-3.38, -3.66, 38.81], [-8.31, -6.54, 38.33], [-3.19, -5.84, 36.84], [-5.56, -5.13, 35.69], [-1.56, -4.29, 35.09], [-3.92, -3.54, 33.92], [-6.48, -2.66, 32.53], [-3.8, -5.75, 31.97], [-6.17, -4.97, 31.21]], "relaxed_positions_A": [[-6.73, -9.14, 7.05], [-4.81, -10.79, 7.74], [-4.81, -6.27, 7.79], [-6.72, -1.45, 8.87], [-6.73, -7.39, 8.98], [-4.8, -3.62, 9.73], [-4.8, -9.91, 10.01], [-6.72, -4.97, 10.76], [-6.73, -0.42, 11.1], [-4.8, -2.2, 11.78], [-6.72, -7.75, 12.78], [-4.8, -6.0, 13.43], [-4.8, -10.54, 13.7], [-6.72, -4.24, 14.55], [-6.72, -9.27, 14.8], [-4.8, -1.95, 15.45], [-4.8, -6.98, 15.7], [-6.72, -0.68, 16.55], [-6.72, -5.22, 16.82], [-4.8, -3.47, 17.47], [-6.72, -9.08, 18.5], [-4.8, -10.83, 19.15], [-4.8, -6.29, 19.43], [-6.72, -1.37, 20.28], [-6.72, -7.56, 20.52], [-4.8, -3.66, 21.18], [-4.8, -9.85, 21.42], [-6.72, -4.93, 22.27], [-6.72, -0.39, 22.54], [-4.8, -2.14, 23.19], [-6.7, -7.8, 24.2], [-4.78, -6.03, 24.84], [-4.79, -10.58, 25.21], [-6.71, -4.25, 25.89], [-6.7, -9.23, 26.25], [-4.79, -1.76, 26.92], [-4.78, -7.04, 27.09], [-6.7, -0.66, 28.15], [-6.72, -5.21, 28.16], [-4.77, -3.51, 28.84], [-10.57, -9.14, 7.05], [-8.65, -10.79, 7.74], [-8.65, -6.27, 7.79], [-2.88, -1.45, 8.87], [-2.89, -7.39, 8.98], [-8.64, -3.62, 9.73], [-8.64, -9.91, 10.01], [-2.88, -4.97, 10.76], [-2.89, -0.42, 11.1], [-0.97, -2.2, 11.78], [-2.88, -7.75, 12.78], [-8.64, -6.0, 13.43], [-8.64, -10.54, 13.7], [-2.88, -4.24, 14.55], [-10.56, -9.27, 14.8], [-0.96, -1.95, 15.45], [-8.64, -6.98, 15.7], [-2.88, -0.68, 16.55], [-2.88, -5.22, 16.82], [-8.64, -3.47, 17.47], [-10.56, -9.08, 18.5], [-8.64, -10.83, 19.15], [-8.64, -6.29, 19.43], [-2.88, -1.37, 20.28], [-2.88, -7.56, 20.52], [-8.64, -3.66, 21.18], [-8.64, -9.85, 21.42], [-2.88, -4.93, 22.27], [-2.88, -0.39, 22.54], [-0.96, -2.14, 23.19], [-2.87, -7.81, 24.2], [-8.63, -5.97, 24.85], [-8.62, -10.57, 25.2], [-2.86, -4.29, 25.97], [-10.55, -9.24, 26.24], [-0.95, -1.82, 26.99], [-8.63, -7.02, 27.09], [-2.88, -0.64, 28.15], [-2.85, -5.21, 28.25], [-8.6, -3.54, 28.93], [-8.57, -8.5, 60.15], [-3.21, -7.75, 59.24], [-6.88, -6.98, 58.71], [-10.75, -9.93, 57.27], [-5.44, -9.2, 56.12], [-9.12, -8.37, 55.5], [-3.83, -7.65, 54.35], [-6.38, -6.94, 52.88], [-3.65, -9.82, 52.39], [-5.98, -9.14, 51.36], [-9.32, -8.27, 50.04], [-3.98, -7.58, 49.01], [-7.63, -6.72, 48.53], [-3.79, -9.76, 47.04], [-6.2, -9.03, 45.93], [-9.87, -8.17, 45.28], [-4.61, -7.44, 44.16], [-7.16, -6.73, 42.68], [-4.42, -9.62, 42.2], [-6.76, -8.93, 41.16], [-10.1, -8.06, 39.84], [-4.75, -7.37, 38.81], [-9.68, -10.26, 38.34], [-4.57, -9.56, 36.85], [-6.89, -8.81, 35.65], [-2.91, -8.04, 35.15], [-5.24, -7.32, 33.96], [-7.82, -6.53, 32.62], [-5.06, -9.46, 31.92], [-7.38, -8.68, 31.04], [-6.01, -1.02, 60.15], [-0.65, -0.27, 59.24], [-8.16, -10.72, 58.71], [-8.19, -2.45, 57.27], [-2.88, -1.72, 56.12], [-6.56, -0.89, 55.5], [-1.27, -0.17, 54.35], [-7.66, -10.68, 52.88], [-1.09, -2.34, 52.39], [-3.42, -1.66, 51.36], [-6.76, -0.79, 50.04], [-1.42, -0.1, 49.01], [-8.9, -10.46, 48.53], [-1.23, -2.28, 47.04], [-3.64, -1.55, 45.93], [-7.31, -0.69, 45.28], [-5.89, -11.18, 44.16], [-8.44, -10.47, 42.68], [-1.86, -2.14, 42.2], [-4.2, -1.45, 41.16], [-7.54, -0.58, 39.84], [-6.03, -11.11, 38.81], [-7.12, -2.78, 38.34], [-2.01, -2.08, 36.85], [-4.33, -1.33, 35.61], [-0.34, -0.55, 35.14], [-6.49, -11.05, 33.88], [-9.04, -10.22, 32.49], [-2.46, -1.98, 32.02], [-4.78, -1.23, 31.04], [-7.29, -4.76, 60.15], [-1.93, -4.01, 59.24], [-5.6, -3.24, 58.71], [-9.47, -6.19, 57.27], [-4.16, -5.46, 56.12], [-7.84, -4.63, 55.5], [-2.55, -3.91, 54.35], [-5.1, -3.2, 52.88], [-2.37, -6.08, 52.39], [-4.7, -5.4, 51.36], [-8.04, -4.53, 50.04], [-2.7, -3.84, 49.01], [-6.35, -2.98, 48.53], [-2.51, -6.02, 47.04], [-4.92, -5.29, 45.93], [-8.59, -4.43, 45.28], [-3.33, -3.7, 44.16], [-5.88, -2.99, 42.68], [-3.14, -5.88, 42.2], [-5.48, -5.19, 41.16], [-8.82, -4.32, 39.84], [-3.47, -3.63, 38.81], [-8.4, -6.52, 38.34], [-3.29, -5.82, 36.85], [-5.62, -5.07, 35.64], [-1.61, -4.29, 35.15], [-3.91, -3.53, 33.91], [-6.46, -2.66, 32.56], [-3.76, -5.74, 31.97], [-6.15, -4.98, 31.23]], "largest_force_eV_per_A": 0.027}, "run_times": ["structure search with the learned potential PET-MAD and D3 (170 atoms): 318 s on 16 vCPUs (Intel Xeon).", "r²SCAN+rVV10 potentials and edges of a bulk crystal in our DFT code, 2 runs (10 to 20 atoms): 6 s each on 16 vCPUs (AMD EPYC).", "HSE06 band edges of a bulk crystal in our DFT code, 2 runs (10 to 20 atoms): 18 to 19 s each on 16 vCPUs (AMD EPYC).", "r²SCAN+rVV10 relaxation of a slab in our DFT code, 3 runs (80 to 170 atoms): 50 to 409 s each on 16 vCPUs (AMD EPYC).", "r²SCAN+rVV10 single point of a slab in our DFT code, 3 runs (80 to 170 atoms): 44 to 240 s each on 16 vCPUs (AMD EPYC, Intel Xeon)."]}